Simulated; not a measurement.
{"material": "P2₁/m PbTi₃O₇(100) on F-43m GaSb(110)", "family": "junctions of semiconductors and insulators", "design": {"substrate": "GaSb", "film": "PbTi3O7", "fit": 1}, "method": "One abrupt interface between two stoichiometric slabs in vacuum, at 0 K, with the film strained to the substrate. Indices are on the axes of each space group's standard setting. Each crystal was relaxed beforehand in r²SCAN+rVV10 in VASP. The learned potential PET-MAD ranked its faces and endings, and with D3 chose the arrangement, and but for magnetic metals and some other magnets set the film's thinning and inner displacements and each slab's far face, which DFT holds as they are. r²SCAN+rVV10 in our DFT code (PAW, 480 eV, dipole correction) relaxed up to 6 Å on each side of the interface, and the same atoms of each slab alone, for up to three pairs of endings. The values are those of the pair with the highest work of separation less the cost of its two cuts, which is the potential's less what the bare slabs gain in DFT. Band edges are those of the unstrained bulk crystals in HSE06, plus any spin–orbit shift from r²SCAN in VASP, lined up by the atoms' potentials in each slab's middle, and followed to the interface along any field there.", "check_against_measurements": {"summary": "The valence offsets were compared with published measurements on 103 pairs, whatever face was measured, and the conduction offsets on 40, many of them derived from measured gaps. They were 0.91 and 0.93 eV off (root mean square). Half of the valence offsets were within 0.38 eV, but 19 missed by over 1 eV, and the worst by 3.9 eV. Sorted afterwards, those with a face that is said to be made neutral by a partly filled plane, or with a warning of a field, did no better than predicting no change, and those with a gap of over 6 eV were about 1.2 eV off. The work and the dipole are unchecked. About a fifth of the library was added after this comparison: most of its magnets, ordered alloys and semimetals, every crystal of over 24 atoms, and those with Pr, Nd or a noble gas.", "properties": {"valence offset": {"bar": "missed, with a mean error in a change of 0.92 eV, against a bar of 0.35 and 1.76 for predicting no change", "least_change_taken_as_resolved": "0.95 eV"}, "conduction offset": {"bar": "missed, with a mean error in a change of 0.70 eV, against a bar of 0.35 and 1.42 for predicting no change", "least_change_taken_as_resolved": "0.95 eV"}}}, "known_limit": "Our DFT code often warns that a k-mesh, which is shifted off Γ, lacks the crystal's symmetry. For 107 bulk crystals with that warning, the HSE06 gaps were within 0.1 eV of VASP's. Its effect on the slabs is untested.", "warnings": ["Nothing tests how far the two crystals would react in time, or whether this interface could be grown. Other faces, endings or oxygen contents can give very different values."], "caution": "Some of these results are doubtful; see the notes after them.", "substrate": {"formula": "GaSb", "space_group": "F-43m", "lattice_lengths_A": [6.11, 6.11, 6.11], "face": "(110)", "cells_in_the_ending": 1, "outer_planes_before_relaxing": "GaSb, GaSb at 2.2 Å", "on_the_relaxed_bare_face": "each element's outermost atom lies at a depth of 0.0 Å for Sb and 0.8 Å for Ga", "hse06_gap_eV": 0.61, "r2scan_rvv10_gap_without_spin_orbit_coupling_eV": 0.49, "spin_orbit_coupling_included": true, "bare_ionisation_energy_eV": 4.57, "bare_electron_affinity_eV": 3.95}, "film": {"formula": "PbTi3O7", "space_group": "P2_1/m", "lattice_lengths_A": [6.585, 3.808, 10.722], "face": "(100)", "cells_in_the_ending": 1, "outer_planes_before_relaxing": "PbO, O at 1.0 Å, TiO₂ at 1.6 Å, Ti at 2.0 Å (the cut goes through a plane of Pb₂O, and leaves it partly filled, with PbO)", "on_the_relaxed_bare_face": "each element's outermost atom lies at a depth of 0.0 Å for Pb, 0.5 Å for O and 2.0 Å for Ti", "note": "The lattice lengths are the unstrained crystal's, and the bare levels the strained film's.", "hse06_gap_eV": 3.29, "r2scan_rvv10_gap_without_spin_orbit_coupling_eV": 2.32, "spin_orbit_coupling_included": true, "bare_ionisation_energy_eV": 5.76, "bare_electron_affinity_eV": 2.48}, "fit": "2 cells of PbTi₃O₇(100) on 3 of GaSb(110), with [010] along [1-1-2], in 79.2 Å² and 198 atoms; the film is strained by −1.3% and −1.8% in the plane and +1.3% along its normal", "values": {"valence_offset_eV": -2.26, "conduction_offset_eV": 0.41, "work_of_separation_J_per_m2": 0.4, "shortest_distance_across_A": 1.88, "interface_dipole_eV": -1.07, "alignment": "straddling (type I), with the lower conduction edge in GaSb and the higher valence edge in GaSb"}, "standard_errors": {}, "definitions": {"valence_offset_eV": "The film's valence edge less the substrate's.", "conduction_offset_eV": "The film's conduction edge less the substrate's.", "work_of_separation_J_per_m2": "The energy to part the interface into two relaxed slabs, with the film still strained.", "shortest_distance_across_A": "The shortest distance between an atom of the substrate and one of the film.", "interface_dipole_eV": "How far joining raises the film's levels against the substrate's, from where a common vacuum level puts them."}, "search": ["the learned potential PET-MAD, with D3's dispersion, relaxed 32 placings, and has a work of separation of 0.40 J/m² for this one", "GaSb ends, before relaxing and in one cell of its face, in GaSb, GaSb at 2.2 Å", "PbTi₃O₇ ends, before relaxing and in one cell of its face, in PbO, O at 1.0 Å, TiO₂ at 1.6 Å, Ti at 2.0 Å (the cut goes through a plane of Pb₂O, and leaves it partly filled, with PbO)"], "other_endings": [], "bonding": "shortest distance across 1.88 Å (O–Ga, the film's atom first); contacts within 1.17 times their covalent radii and 0.7 Å of both atoms' shortest: O–Ga 1.3 per nm² at 1.88 Å, O–Sb 1.3 per nm² at 2.02 Å, Ti–Ga 1.3 per nm² at 2.81 Å, Pb–Sb 1.3 per nm² at 3.00 Å, Pb–Ga 1.3 per nm² at 3.03 Å, Ti–Sb 1.3 per nm² at 3.18 Å", "structure": {"cell_A": [[4.32, 6.11, 0.0], [-8.64, 6.11, 0.0], [0.0, 0.0, 57.6]], "symbols": "Ga Sb Ga Sb Ga Sb Ga Sb Ga Sb Ga Sb Ga Sb Ga Sb Ga Sb Ga Sb Ga Sb Ga Sb Ga Sb Ga Sb Ga Sb Ga Sb Ga Sb Ga Sb Ga Sb Ga Sb Ga Sb Ga Sb Ga Sb Ga Sb Ga Sb Ga Sb Ga Sb Ga Sb Ga Sb Ga Sb Ga Sb Ga Sb Ga Sb Pb O O O Ti O Ti O O Ti O O Ti O O Ti O Ti O O O Pb Pb O O O Ti O Ti O O Ti O O Ti O O Ti O Ti O O O Pb Pb O O O Ti O Ti O O Ti O O Ti O O Ti O Ti O O O Pb Pb O O O Ti O Ti O O Ti O O Ti O O Ti O Ti O O O Pb Pb O O O Ti O Ti O O Ti O O Ti O O Ti O Ti O O O Pb Pb O O O Ti O Ti O O Ti O O Ti O O Ti O Ti O O O Pb", "substrate_atoms": 66, "positions_from_the_learned_potential_A": [[-0.01, 6.57, 7.9], [-2.17, 7.85, 7.12], [-2.16, 9.14, 9.46], [-4.32, 4.57, 9.58], [-4.32, 6.12, 11.73], [-2.16, 7.66, 11.69], [-2.16, 9.16, 13.87], [-4.32, 10.69, 13.87], [-4.32, 6.11, 16.03], [-2.16, 7.64, 16.03], [-2.16, 9.16, 18.19], [-4.32, 10.69, 18.19], [-4.32, 6.11, 20.35], [-2.16, 7.64, 20.35], [-2.16, 9.16, 22.51], [-4.32, 10.69, 22.51], [-4.31, 6.12, 24.65], [-2.15, 7.63, 24.69], [-2.15, 9.09, 26.89], [-4.34, 10.6, 26.65], [-4.16, 6.42, 28.57], [-2.15, 7.92, 29.27], [-4.33, 6.57, 7.9], [-6.49, 7.85, 7.12], [-6.48, 9.14, 9.46], [-4.32, 10.68, 9.58], [0.0, 0.01, 11.73], [-6.48, 7.66, 11.69], [-6.48, 9.16, 13.87], [0.0, 4.58, 13.87], [0.0, 0.0, 16.03], [-6.48, 7.64, 16.03], [2.16, 3.05, 18.19], [0.0, 4.58, 18.19], [0.0, 0.0, 20.35], [-6.48, 7.64, 20.35], [-6.48, 9.16, 22.51], [0.0, 4.58, 22.51], [-0.01, 0.03, 24.6], [-6.49, 7.64, 24.65], [2.1, 3.04, 26.81], [-0.02, 4.62, 26.97], [0.07, 0.21, 28.45], [-6.4, 7.66, 28.99], [-0.01, 0.46, 7.9], [-2.17, 1.74, 7.12], [-2.16, 3.03, 9.46], [0.0, 4.57, 9.58], [0.0, 6.12, 11.73], [-2.16, 1.55, 11.69], [-2.16, 3.05, 13.87], [-4.32, 4.58, 13.87], [0.0, 6.11, 16.03], [2.16, 7.64, 16.03], [-2.16, 3.05, 18.19], [-4.32, 4.58, 18.19], [0.0, 6.11, 20.35], [2.16, 7.64, 20.35], [-2.16, 3.05, 22.51], [-4.32, 4.58, 22.51], [-0.01, 6.09, 24.71], [-2.17, 1.54, 24.73], [-2.15, 3.07, 26.91], [-4.32, 4.54, 26.8], [-0.2, 6.14, 29.18], [2.08, 7.56, 29.08], [-2.08, 6.81, 50.48], [-1.78, 4.29, 50.1], [-3.95, 5.83, 49.44], [-5.24, 9.04, 48.86], [2.01, 3.9, 48.65], [0.51, 2.68, 49.05], [-1.11, 3.82, 48.55], [0.3, 5.12, 48.17], [-2.43, 4.75, 47.52], [-4.0, 5.87, 47.61], [-3.19, 7.58, 47.44], [-5.6, 6.99, 47.08], [-4.75, 8.68, 46.92], [2.23, 3.75, 46.79], [-0.55, 3.42, 46.22], [0.8, 4.76, 45.88], [-0.78, 5.88, 45.55], [-2.21, 4.6, 45.55], [-3.68, 5.63, 45.54], [-4.61, 8.59, 45.06], [1.19, 4.49, 44.19], [-6.66, 7.72, 43.96], [-2.95, 7.44, 43.84], [-2.17, 4.56, 43.61], [-5.02, 6.59, 42.79], [-5.94, 9.56, 42.25], [1.21, 4.45, 42.25], [-0.2, 3.16, 42.21], [-1.83, 4.32, 41.88], [-0.41, 5.6, 41.54], [-3.21, 5.31, 41.03], [-4.8, 6.44, 40.96], [-3.98, 8.14, 40.77], [-6.39, 7.55, 40.43], [-5.58, 9.25, 40.24], [1.48, 4.26, 40.16], [-1.33, 3.97, 39.66], [0.1, 5.26, 39.31], [-1.53, 6.41, 38.99], [-2.95, 5.13, 38.95], [-4.43, 6.13, 38.95], [-5.36, 9.11, 38.4], [0.44, 5.02, 37.59], [1.22, 2.15, 37.35], [-3.71, 7.97, 37.24], [-2.93, 5.09, 37.0], [-5.79, 7.12, 36.1], [1.9, 3.94, 35.64], [0.44, 4.99, 35.67], [-0.97, 3.71, 35.63], [-2.55, 4.82, 35.32], [-1.18, 6.15, 34.94], [-3.99, 5.82, 34.4], [-5.62, 7.02, 34.27], [-4.74, 8.7, 34.12], [-7.17, 8.12, 33.66], [2.31, 3.76, 33.67], [0.67, 4.8, 33.6], [-2.04, 4.44, 32.96], [-0.63, 5.74, 32.61], [-2.26, 6.89, 32.25], [-3.76, 5.65, 32.56], [-5.12, 6.65, 32.28], [2.52, 3.84, 31.83], [-0.18, 5.38, 30.91], [0.55, 2.78, 31.17], [-4.24, 3.75, 50.48], [0.38, 7.34, 50.1], [-1.79, 8.89, 49.44], [-7.4, 5.98, 48.86], [-0.15, 0.85, 48.65], [2.67, 5.73, 49.05], [1.05, 6.88, 48.55], [-1.86, 2.06, 48.17], [-0.27, 7.81, 47.52], [-1.84, 8.92, 47.61], [-5.35, 4.53, 47.44], [-3.44, 10.05, 47.08], [-6.91, 5.63, 46.92], [0.07, 0.69, 46.79], [1.61, 6.48, 46.22], [-1.36, 1.71, 45.88], [-2.94, 2.82, 45.55], [-0.05, 7.66, 45.55], [-1.52, 8.69, 45.54], [-6.77, 5.54, 45.06], [-0.97, 1.43, 44.19], [-4.5, 10.78, 43.96], [-5.11, 4.38, 43.84], [-0.01, 7.61, 43.61], [-2.86, 9.64, 42.79], [-8.1, 6.5, 42.25], [-0.95, 1.39, 42.25], [1.96, 6.22, 42.21], [0.33, 7.38, 41.88], [-2.57, 2.55, 41.54], [-1.05, 8.37, 41.03], [-2.64, 9.49, 40.96], [-6.14, 5.08, 40.77], [-4.23, 10.6, 40.43], [-7.74, 6.2, 40.24], [-0.68, 1.21, 40.16], [0.83, 7.03, 39.66], [-2.06, 2.2, 39.31], [-3.69, 3.36, 38.99], [-0.79, 8.19, 38.95], [-2.27, 9.18, 38.95], [-7.52, 6.05, 38.4], [-1.72, 1.97, 37.59], [3.38, 5.2, 37.35], [-5.87, 4.92, 37.24], [-0.77, 8.15, 37.0], [-3.59, 10.15, 36.18], [-0.21, 0.94, 35.64], [-1.69, 1.94, 35.67], [1.2, 6.76, 35.61], [-0.38, 7.88, 35.33], [-3.35, 3.09, 34.93], [-1.79, 8.89, 34.37], [-3.43, 10.06, 34.38], [-6.91, 5.63, 34.13], [-4.99, 11.15, 33.93], [0.1, 0.64, 33.61], [-1.46, 1.78, 33.6], [0.1, 7.53, 32.95], [-2.78, 2.68, 32.6], [-4.42, 3.83, 32.15], [-1.57, 8.7, 32.51], [-3.0, 9.75, 32.29], [0.14, 0.42, 31.82], [-2.25, 2.34, 30.91], [-4.34, 10.66, 30.8]], "relaxed_positions_A": [[-0.01, 6.57, 7.9], [-2.17, 7.85, 7.12], [-2.16, 9.14, 9.46], [-4.32, 4.57, 9.58], [-4.32, 6.12, 11.73], [-2.16, 7.66, 11.69], [-2.16, 9.16, 13.87], [-4.32, 10.69, 13.87], [-4.32, 6.11, 16.03], [-2.16, 7.64, 16.03], [-2.16, 9.16, 18.19], [-4.32, 10.69, 18.19], [-4.32, 6.11, 20.35], [-2.16, 7.64, 20.35], [-2.16, 9.16, 22.51], [-4.32, 10.69, 22.51], [-4.26, 6.12, 24.69], [-2.11, 7.68, 24.7], [-1.98, 9.2, 26.89], [-4.28, 10.6, 26.63], [-3.96, 5.89, 29.4], [-2.15, 7.99, 29.2], [-4.33, 6.57, 7.9], [-6.49, 7.85, 7.12], [-6.48, 9.14, 9.46], [-4.32, 10.68, 9.58], [0.0, 0.01, 11.73], [-6.48, 7.66, 11.69], [-6.48, 9.16, 13.87], [0.0, 4.58, 13.87], [0.0, 0.0, 16.03], [-6.48, 7.64, 16.03], [2.16, 3.05, 18.19], [0.0, 4.58, 18.19], [0.0, 0.0, 20.35], [-6.48, 7.64, 20.35], [-6.48, 9.16, 22.51], [0.0, 4.58, 22.51], [0.02, 0.05, 24.6], [-6.44, 7.64, 24.65], [2.17, 3.0, 26.84], [0.01, 4.57, 26.95], [0.2, 0.33, 28.33], [-6.17, 7.54, 28.94], [-0.01, 0.46, 7.9], [-2.17, 1.74, 7.12], [-2.16, 3.03, 9.46], [0.0, 4.57, 9.58], [0.0, 6.12, 11.73], [-2.16, 1.55, 11.69], [-2.16, 3.05, 13.87], [-4.32, 4.58, 13.87], [0.0, 6.11, 16.03], [2.16, 7.64, 16.03], [-2.16, 3.05, 18.19], [-4.32, 4.58, 18.19], [0.0, 6.11, 20.35], [2.16, 7.64, 20.35], [-2.16, 3.05, 22.51], [-4.32, 4.58, 22.51], [-0.0, 6.08, 24.72], [-2.16, 1.53, 24.71], [-2.2, 3.11, 26.86], [-4.24, 4.74, 26.93], [-0.28, 6.18, 29.1], [2.08, 7.48, 28.96], [-2.16, 6.76, 50.3], [-1.86, 4.24, 49.92], [-4.03, 5.79, 49.26], [-5.32, 8.99, 48.68], [1.93, 3.86, 48.47], [0.43, 2.63, 48.87], [-1.19, 3.78, 48.38], [0.22, 5.07, 48.0], [-2.51, 4.71, 47.34], [-4.08, 5.82, 47.44], [-3.27, 7.54, 47.26], [-5.67, 6.95, 46.91], [-4.83, 8.64, 46.74], [2.15, 3.7, 46.61], [-0.63, 3.38, 46.05], [0.72, 4.72, 45.7], [-0.86, 5.83, 45.37], [-2.29, 4.56, 45.38], [-3.75, 5.59, 45.36], [-4.68, 8.55, 44.88], [1.12, 4.44, 44.02], [-6.74, 7.68, 43.78], [-3.03, 7.39, 43.67], [-2.25, 4.51, 43.43], [-5.1, 6.54, 42.62], [-6.02, 9.51, 42.07], [1.13, 4.4, 42.07], [-0.28, 3.12, 42.03], [-1.91, 4.28, 41.71], [-0.48, 5.56, 41.36], [-3.29, 5.27, 40.85], [-4.88, 6.39, 40.78], [-4.06, 8.09, 40.59], [-6.47, 7.5, 40.25], [-5.65, 9.21, 40.06], [1.4, 4.22, 39.99], [-1.4, 3.93, 39.48], [0.02, 5.21, 39.14], [-1.61, 6.37, 38.81], [-3.02, 5.09, 38.77], [-4.51, 6.08, 38.77], [-5.43, 9.06, 38.23], [0.36, 4.98, 37.41], [1.14, 2.1, 37.18], [-3.79, 7.93, 37.06], [-3.01, 5.05, 36.83], [-5.85, 7.07, 35.97], [1.84, 3.9, 35.49], [0.36, 4.94, 35.47], [-1.06, 3.67, 35.45], [-2.68, 4.8, 35.11], [-1.27, 6.1, 34.76], [-4.06, 5.77, 34.23], [-5.64, 6.93, 34.12], [-4.82, 8.65, 34.02], [-7.23, 8.07, 33.49], [2.24, 3.7, 33.51], [0.6, 4.74, 33.46], [-2.15, 4.4, 32.82], [-0.72, 5.69, 32.48], [-2.33, 6.84, 32.1], [-3.86, 5.59, 32.2], [-5.24, 6.63, 32.16], [2.45, 3.82, 31.69], [-0.24, 5.36, 30.79], [0.58, 2.7, 30.89], [-4.32, 3.71, 50.3], [0.3, 7.3, 49.92], [-1.87, 8.84, 49.26], [-7.48, 5.94, 48.68], [-0.23, 0.8, 48.47], [2.59, 5.69, 48.87], [0.97, 6.83, 48.38], [-1.94, 2.02, 48.0], [-0.35, 7.76, 47.34], [-1.92, 8.88, 47.44], [-5.43, 4.48, 47.26], [-3.51, 10.0, 46.91], [-6.99, 5.58, 46.74], [-0.01, 0.65, 46.61], [1.53, 6.43, 46.05], [-1.44, 1.66, 45.7], [-3.02, 2.78, 45.37], [-0.13, 7.61, 45.38], [-1.59, 8.64, 45.36], [-6.84, 5.49, 44.88], [-1.04, 1.39, 44.02], [-4.58, 10.73, 43.78], [-5.19, 4.34, 43.67], [-0.09, 7.57, 43.43], [-2.94, 9.59, 42.62], [-8.18, 6.46, 42.07], [-1.03, 1.35, 42.07], [1.88, 6.17, 42.03], [0.25, 7.33, 41.71], [-2.64, 2.5, 41.36], [-1.13, 8.32, 40.85], [-2.72, 9.45, 40.78], [-6.22, 5.04, 40.59], [-4.31, 10.56, 40.25], [-7.81, 6.15, 40.06], [-0.76, 1.16, 39.99], [0.76, 6.98, 39.48], [-2.14, 2.16, 39.14], [-3.77, 3.31, 38.81], [-0.86, 8.14, 38.77], [-2.35, 9.14, 38.77], [-7.59, 6.01, 38.23], [-1.8, 1.92, 37.41], [3.3, 5.16, 37.18], [-5.95, 4.87, 37.06], [-0.85, 8.1, 36.83], [-3.66, 10.11, 36.04], [-0.28, 0.9, 35.48], [-1.77, 1.9, 35.46], [1.12, 6.71, 35.44], [-0.47, 7.84, 35.12], [-3.43, 3.05, 34.75], [-1.88, 8.83, 34.2], [-3.49, 10.01, 34.21], [-6.98, 5.59, 34.01], [-5.05, 11.11, 33.77], [0.05, 0.59, 33.43], [-1.53, 1.73, 33.44], [0.02, 7.48, 32.82], [-2.86, 2.63, 32.44], [-4.51, 3.75, 32.01], [-1.65, 8.64, 32.28], [-3.09, 9.7, 32.17], [0.08, 0.38, 31.64], [-2.32, 2.29, 30.76], [-4.39, 10.59, 30.62]], "largest_force_eV_per_A": 0.069}, "notes_on_the_results": {"warnings": ["PbTi₃O₇'s bare levels, and so the dipole, are those of its partly filled plane, and may be far from a real surface's. So may the line-up, where the crystals hardly bond.", "The joined cell has rearranged, moving an atom of Pb in PbTi₃O₇ by 2.1 Å, and another search could end elsewhere.", "Alone, the slab of PbTi₃O₇ has rearranged, moving an atom of Pb by 1.9 Å, much as in the joined cell. Its bare levels are that slab's, and the work is measured against it."]}, "run_times": ["structure search with the learned potential PET-MAD and D3 (198 atoms): 436 s on 16 vCPUs (AMD EPYC).", "r²SCAN+rVV10 potentials and edges of a bulk crystal in our DFT code, 2 runs (2 to 22 atoms): 4 to 18 s each on 16 vCPUs (AMD EPYC).", "HSE06 band edges of a bulk crystal in our DFT code (2 atoms): 8 s on 16 vCPUs (AMD EPYC).", "HSE06 band edges of a bulk crystal in our DFT code (22 atoms): 10 s on 60 vCPUs (AMD EPYC).", "r²SCAN+rVV10 relaxation of a slab in our DFT code, 3 runs (66 to 198 atoms): 50 to 1,260 s each on 16 vCPUs (AMD EPYC).", "r²SCAN+rVV10 single point of a slab in our DFT code, 3 runs (66 to 198 atoms): 73 to 378 s each on 16 vCPUs (AMD EPYC, Intel Xeon)."]}